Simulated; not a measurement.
{"formula": "LuNbO4", "space_group": "I4_1/a", "property": "band gap", "method": {"name": "HSE06, without phonons or spin–orbit coupling, but for the values that name the coupling", "program": "dft"}, "notes": ["Coordinates of k are in the reciprocal axes of the conventional cell."], "values": {"band_gap_eV": 5.35, "gap_type": "indirect", "valence_top_at": "zone-boundary point k = (0, 0, 1)", "conduction_bottom_at": "Γ", "least_direct_gap_eV": 5.45, "least_direct_gap_at": "Γ", "band_gap_with_spin_orbit_eV": 5.32}, "structure": {"origin_choice": 2, "cell": {"a": 5.134, "c": 10.816}, "sites": [["Lu", "4a", 0, 0.25, 0.125], ["Nb", "4b", 0, 0.25, 0.625], ["O", "16f", 0.1828, 0.0024, 0.2845]], "relaxed_in": "r²SCAN", "starting_structure": "a guess, made by putting other elements into another crystal's structure, and relaxing or resizing it with learned potentials"}, "ground_state": {"method": "r²SCAN", "program": "dft", "energy_above_hull_meV_per_atom": 0, "band_gap_eV": 4.22, "magnetic_order": "none"}, "notes_on_the_results": {"notes": ["The gap with spin–orbit coupling is HSE06's, less the 0.03 eV that the coupling takes from the gap in r²SCAN on this structure."], "on_the_method": {"known_error": "In our tests on 35 oxides of early transition metals to which it gave over 4 eV, HSE06's gap was always wider than the measured one, mostly an edge of absorption, by 1.0 eV on average."}}, "run_times": {"this_property": ["HSE06 single point with band energies (12 atoms, 32 k-points, bands at 2 k-points): 10 s on 16 vCPUs (AMD EPYC).", "r²SCAN+SOC single point with band energies (12 atoms, 75 k-points, with a search for the band edges over many further k-points): 11 s on 16 vCPUs (AMD EPYC).", "Together these used 5.6 vCPU-minutes.", "Of these, the runs added for a study of the band edges with spin–orbit coupling (methods run: r²SCAN+SOC) used 2.9 vCPU-minutes.", "A calculation may also rest on runs that weren't added for it."]}}